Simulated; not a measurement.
{"title": "F dissolved in hexagonal MoC, between its sites and at its vacancies", "series": ["F in conducting carbides, at vacancies", "F in conducting carbides, between the sites", "Light impurities in hexagonal MoC, at C vacancies", "Light impurities in hexagonal MoC, at Mo vacancies", "Light impurities in hexagonal MoC, between the sites"], "method": "Plane-wave PAW DFT in VASP 6.6.1, in a neutral periodic cell of the ideal crystal, of fixed size, with no spin–orbit coupling. The supercells have no spin, though PBEsol tested the guest's main structures for a moment. The learned potentials PET-MAD-S 1.6 and PET-OMAD-S 1.0 proposed structures and shaped the optimiser's steps, and give none of the values. r²SCAN relaxed them with quicker settings: a coarse 2×2×2 k-mesh, a smearing of 0.2 eV, a cutoff of 400 eV, and softer PAW datasets, some with fewer semicore shells. Those also gave the guest's force constants, by central differences with the host held still. Its final energies are single points at 500 eV, with the recommended or harder datasets, on a 5×5×5 mesh in the coarse mesh's density (Harris's energy), extrapolated from a smearing of 0.1 eV to none. For those each structure was given any symmetry that it had within 0.1 Å, and stretched to those datasets' lattice, which was relaxed at 800 eV. r²SCAN+rVV10, PBEsol and RPBE gave single points at those structures on the coarse mesh, stretched to each one's own lattice (for r²SCAN+rVV10 only to first order, by the pressure), and take r²SCAN's correction for the mesh and its force constants. Each relaxed its own gases and elements.", "search": "Each potential relaxed the guest from starts all over the crystal and within 2.8 Å of each vacancy, and shook the lowest forms. Forms with a neighbour of another element in the vacancy, and the guest at that neighbour's site, were also sought. r²SCAN screened the unlike low ones by single points, and relaxed the likeliest. A lower form can be missed, and the guest meets no other defect or guest. Twenty random cases were searched again, harder and from another seed but with the same potentials. They gave no lower interstitial, and one trap that was 0.04 eV lower. ", "definitions": "A solution energy is that of putting one guest atom in the crystal, in the lowest form found, and is positive where that costs energy. It's static unless it has the zero-point energies, of the guest and the gas alone. At a vacancy the guest may take the empty site or lie beside it, and the removed atom joins its own pure element (diamond; body-centred cubic Mo), so those energies are lower in a crystal that is poor in that element, and the sites are not for one equilibrium. A binding energy is that gained when an interstitial guest meets a vacancy that is already there. A solubility is the guests per host atom in equilibrium with 1 bar of each named gas, for an ideal gas and guests that don't meet. Above about −2 it only says how far the guest's activity must fall for the solution to be dilute, and any compound that the guest forms with the host would cap it. Values at a temperature count the guest's own harmonic vibrations and its equivalent places, but not the host's vibrations, expansion, melting or changes of phase, which can be worth a decade or two. A relaxation volume is the defect's swelling of the crystal at a fixed shape: the rise in the cell's pressure times its volume, over the bulk modulus for an even scaling of the perfect crystal. A free crystal's can differ much where the crystal is anisotropic or its atoms shift under pressure, and a small one even in sign. The strain energy is roughly what the even swelling would release, and hasn't been taken off.", "known_errors": "We found no sound measurement for this sort of guest and host, so these values are unchecked. In tests, a still finer mesh moved solution and binding energies by up to 0.07 eV (6%) in eight cases, harder datasets at 600 eV by up to 0.04 eV (1%) in six, and a self-consistent density moved five solution energies by up to 0.03 eV (1%). Seventeen metals' vacancies were within 3% of a second program's. The fine mesh's own correction can be 0.6 eV (20 to 60%), so the other methods, which borrow it, aren't wholly independent. The cell's size wasn't tested. Relaxation volumes come from the coarse mesh, and were up to 12% off for five interstitials, and probably about 20% for copper's vacancy, though one doubtful test gave 50%.", "host": {"name": "hexagonal MoC", "structure": "WC type", "space_group": "P-6m2 (187)", "r²SCAN lattice constants, Å": [2.914, 2.914, 2.819], "r²SCAN bulk modulus, under a uniform stretch with no relaxation, GPa": 364, "supercell": "128 sites, about 11 Å or more from their images", "formation energy, eV per atom": {"r²SCAN": -0.2, "r²SCAN+rVV10": -0.21, "PBEsol": -0.22, "RPBE": -0.18}, "r²SCAN mean Bader charges, e": {"Mo": 1.29, "C": -1.29}}, "forms": {"as an interstitial": {"solution energy, eV": {"from F₂ gas": {"static": {"r²SCAN": 1.99, "r²SCAN+rVV10": 1.92, "PBEsol": 2.29, "RPBE": 2.7}, "with zero-point energies": {"r²SCAN": 2.08, "r²SCAN+rVV10": 2.0, "PBEsol": 2.33, "RPBE": 2.75}}, "from HF, leaving H₂": {"static": {"r²SCAN": 4.82, "r²SCAN+rVV10": 4.74, "PBEsol": 5.09, "RPBE": 5.4}, "with zero-point energies": {"r²SCAN": 4.82, "r²SCAN+rVV10": 4.74, "PBEsol": 5.05, "RPBE": 5.36}}}, "agreement": "r²SCAN, r²SCAN+rVV10, PBEsol and RPBE put the static solution energy from F₂ gas from 1.92 to 2.70 eV, a spread of 39% of r²SCAN's value.", "log₁₀ of the solubility in this form": {"under F₂": {"100 °C": {"r²SCAN": -32.6, "r²SCAN+rVV10": -31.6, "PBEsol": -35.6, "RPBE": -41.2}, "400 °C": {"r²SCAN": -20.0, "r²SCAN+rVV10": -19.5, "PBEsol": -21.6, "RPBE": -24.7}, "800 °C": {"r²SCAN": -14.1, "r²SCAN+rVV10": -13.7, "PBEsol": -15.0, "RPBE": -17.0}}, "under HF and H₂": {"100 °C": {"r²SCAN": -70.1, "r²SCAN+rVV10": -69.0, "PBEsol": -72.7, "RPBE": -76.9}, "400 °C": {"r²SCAN": -40.9, "r²SCAN+rVV10": -40.3, "PBEsol": -42.3, "RPBE": -44.6}, "800 °C": {"r²SCAN": -27.3, "r²SCAN+rVV10": -26.9, "PBEsol": -28.1, "RPBE": -29.6}}}, "r²SCAN's lowest form": {"form": "The guest lies 1.68 Å from the nearest site, which is one of Mo.", "guest's nearest atoms' distances, Å": {"Mo": [1.9, 1.9, 1.9], "C": [2.3, 2.3, 2.3, 2.3, 2.3, 2.3]}, "guest's Bader charge, e": -0.7, "guest's Bader volume, Å³": 6.3, "quanta of the guest's vibrations, meV": [43, 97, 97], "relaxation volume, Å³": 10.0, "strain energy of the fixed cell, eV": 0.08, "atoms around the guest (x y z from it, Å)": "Mo -1.64 -0.95 0.00; Mo 0.00 1.90 0.00; Mo 1.64 -0.95 0.00; C 1.54 0.89 -1.46; C 1.54 0.89 1.46; C 0.00 -1.78 -1.46; C 0.00 -1.78 1.46; C -1.54 0.89 -1.46; C -1.54 0.89 1.46; Mo -1.46 -0.84 -2.81; Mo -1.46 -0.84 2.81; Mo 0.00 1.69 -2.81; Mo 0.00 1.69 2.81; Mo 1.46 -0.84 -2.81; Mo 1.46 -0.84 2.81; Mo 0.00 -3.39 0.00; Mo -2.93 1.69 0.00; Mo 2.93 1.69 0.00"}, "other low forms": [{"static energy over that form, eV": {"r²SCAN": 0.11, "r²SCAN+rVV10": 0.12, "PBEsol": -0.16, "RPBE": -0.07}, "in r²SCAN": {"form": "The guest is on a site of C, 0.43 Å from its centre. An atom of C (2.3 Å from the guest) lies off the sites, or shares one.", "guest's nearest atoms' distances, Å": {"Mo": [2.03, 2.03, 2.45, 2.45, 2.45, 2.45], "C": [2.26, 2.6, 2.6]}, "guest's Bader charge, e": -0.77, "guest's Bader volume, Å³": 7.6, "quanta of the guest's vibrations, meV": [23, 51, 72], "relaxation volume, Å³": 7.6, "strain energy of the fixed cell, eV": 0.05, "atoms around the guest (x y z from it, Å)": "Mo 0.00 -1.39 -1.47; Mo 0.00 -1.39 1.47; C 0.00 2.26 0.00; Mo 1.48 1.30 -1.46; Mo 1.48 1.30 1.46; Mo -1.48 1.30 -1.46; Mo -1.48 1.30 1.46; C 1.46 -2.15 0.00; C -1.46 -2.15 0.00; C 0.00 0.41 -2.78; C 0.00 0.41 2.78; C 2.87 0.46 0.00; C -2.87 0.46 0.00; C 1.40 2.99 0.00; C -1.40 2.99 0.00; Mo -2.90 -1.25 -1.41; Mo -2.90 -1.25 1.41; Mo 2.90 -1.25 -1.41; Mo 2.90 -1.25 1.41"}}]}, "at the C vacancy": {"lone vacancy's formation energy, eV": {"r²SCAN": 2.05, "r²SCAN+rVV10": 2.13, "PBEsol": 2.08, "RPBE": 1.83}, "solution energy, with the making of the vacancy, eV": {"from F₂ gas": {"static": {"r²SCAN": -0.77, "r²SCAN+rVV10": -0.82, "PBEsol": -0.23, "RPBE": 0.07}, "with zero-point energies": {"r²SCAN": -0.73, "r²SCAN+rVV10": -0.79, "PBEsol": -0.2, "RPBE": 0.11}}, "from HF, leaving H₂": {"static": {"r²SCAN": 2.06, "r²SCAN+rVV10": 2.0, "PBEsol": 2.57, "RPBE": 2.77}, "with zero-point energies": {"r²SCAN": 2.01, "r²SCAN+rVV10": 1.95, "PBEsol": 2.52, "RPBE": 2.73}}}, "binding energy, eV": {"static": {"r²SCAN": 4.81, "r²SCAN+rVV10": 4.87, "PBEsol": 4.6, "RPBE": 4.46}, "with zero-point energies": {"r²SCAN": 4.86, "r²SCAN+rVV10": 4.92, "PBEsol": 4.61, "RPBE": 4.47}}, "agreement": "r²SCAN, r²SCAN+rVV10, PBEsol and RPBE put the static binding energy from 4.46 to 4.87 eV, a spread of 9% of r²SCAN's value.", "log₁₀ of the vacancies per host atom that would trap half of the guests": {"100 °C": {"r²SCAN": -65.9, "r²SCAN+rVV10": -66.7, "PBEsol": -62.0, "RPBE": -60.1}, "400 °C": {"r²SCAN": -36.5, "r²SCAN+rVV10": -37.0, "PBEsol": -34.3, "RPBE": -33.2}, "800 °C": {"r²SCAN": -22.8, "r²SCAN+rVV10": -23.1, "PBEsol": -21.4, "RPBE": -20.8}}, "in r²SCAN": {"form": "The guest is on a site of C, 0.0 Å from its centre.", "guest's nearest atoms' distances, Å": {"Mo": [2.27, 2.27, 2.27, 2.27, 2.27, 2.27], "C": [2.8, 2.8, 2.9, 2.9, 2.9, 2.9, 2.9, 2.9]}, "guest's Bader charge, e": -0.78, "guest's Bader volume, Å³": 8.1, "quanta of the guest's vibrations, meV": [44, 44, 44], "relaxation volume, Å³": 2.2, "strain energy of the fixed cell, eV": 0.0, "atoms around the guest (x y z from it, Å)": "Mo 1.50 0.87 1.46; Mo 1.50 0.87 -1.46; Mo -1.50 0.87 1.46; Mo -1.50 0.87 -1.46; Mo 0.00 -1.74 1.46; Mo 0.00 -1.74 -1.46; C 0.00 0.00 -2.80; C 0.00 0.00 2.80; C 1.44 -2.52 0.00; C -1.46 2.50 0.00; C -1.44 -2.52 0.00; C -2.90 0.02 0.00; C 1.46 2.50 0.00; C 2.90 0.02 0.00"}}, "at the Mo vacancy": {"lone vacancy's formation energy, eV": {"r²SCAN": 5.93, "r²SCAN+rVV10": 6.14, "PBEsol": 6.24, "RPBE": 5.55}, "solution energy, with the making of the vacancy, eV": {"from F₂ gas": {"static": {"r²SCAN": 4.02, "r²SCAN+rVV10": 4.12, "PBEsol": 4.68, "RPBE": 4.5}, "with zero-point energies": {"r²SCAN": 4.05, "r²SCAN+rVV10": 4.15, "PBEsol": 4.71, "RPBE": 4.53}}, "from HF, leaving H₂": {"static": {"r²SCAN": 6.84, "r²SCAN+rVV10": 6.94, "PBEsol": 7.48, "RPBE": 7.19}, "with zero-point energies": {"r²SCAN": 6.79, "r²SCAN+rVV10": 6.89, "PBEsol": 7.43, "RPBE": 7.15}}}, "binding energy, eV": {"static": {"r²SCAN": 3.9, "r²SCAN+rVV10": 3.94, "PBEsol": 3.85, "RPBE": 3.75}, "with zero-point energies": {"r²SCAN": 3.96, "r²SCAN+rVV10": 4.0, "PBEsol": 3.87, "RPBE": 3.76}}, "agreement": "r²SCAN, r²SCAN+rVV10, PBEsol and RPBE put the static binding energy from 3.75 to 3.94 eV, a spread of 5% of r²SCAN's value.", "log₁₀ of the vacancies per host atom that would trap half of the guests": {"100 °C": {"r²SCAN": -54.6, "r²SCAN+rVV10": -55.1, "PBEsol": -52.8, "RPBE": -51.4}, "400 °C": {"r²SCAN": -30.6, "r²SCAN+rVV10": -30.9, "PBEsol": -29.6, "RPBE": -28.8}, "800 °C": {"r²SCAN": -19.5, "r²SCAN+rVV10": -19.7, "PBEsol": -18.8, "RPBE": -18.3}}, "in r²SCAN": {"form": "The guest is on a site of C, 0.06 Å from its centre. Site with no atom of its own within 0.7 Å: Mo (2.1 Å from the guest). An atom of C (3.6 Å from the guest) lies off the sites, or shares one.", "guest's nearest atoms' distances, Å": {"Mo": [2.23, 2.24, 2.24, 2.29, 2.29], "C": [2.82, 2.86, 2.9, 2.9]}, "guest's Bader charge, e": -0.77, "guest's Bader volume, Å³": 9.1, "quanta of the guest's vibrations, meV": [37, 41, 47], "relaxation volume, Å³": 1.4, "strain energy of the fixed cell, eV": 0.0, "atoms around the guest (x y z from it, Å)": "Mo 1.48 0.86 -1.43; Mo -0.04 -1.73 1.43; Mo -1.51 0.83 1.43; Mo -0.03 -1.74 -1.49; Mo -1.52 0.84 -1.49; C -0.03 -0.02 -2.82; C -0.13 -0.07 2.86; C 1.42 -2.52 -0.04; C -1.48 2.49 -0.04; C -2.92 0.00 -0.03; C -1.46 -2.53 -0.03; C 2.94 -0.03 -0.13; C 1.44 2.57 -0.13"}}}, "run_times": ["a perfect crystal, relaxed in r²SCAN in VASP, 4 runs (1 to 2 atoms): 68 to 170 s each on 32 vCPUs (AMD EPYC).", "a perfect crystal, relaxed in PBEsol in VASP, 3 runs (1 to 2 atoms): 40 to 88 s each on 32 vCPUs (AMD EPYC).", "a perfect crystal, relaxed in RPBE in VASP, 3 runs (1 to 2 atoms): 35 to 315 s each on 32 vCPUs (AMD EPYC, Intel Xeon).", "a perfect crystal, relaxed in r²SCAN+rVV10 in VASP, 3 runs (1 to 2 atoms): 50 to 160 s each on 32 vCPUs (AMD EPYC).", "a reference gas, relaxed in r²SCAN in VASP, with its vibrations, 3 runs (2 atoms): 197 to 355 s each on 16 vCPUs (AMD EPYC, Intel Xeon).", "a reference gas, relaxed in PBEsol in VASP, with its vibrations, 3 runs (2 atoms): 142 to 195 s each on 16 vCPUs (AMD EPYC, Intel Xeon).", "a reference gas, relaxed in RPBE in VASP, with its vibrations, 3 runs (2 atoms): 90 to 153 s each on 16 vCPUs (AMD EPYC).", "a reference gas, relaxed in r²SCAN+rVV10 in VASP, with its vibrations, 3 runs (2 atoms): 550 to 829 s each on 16 vCPUs (AMD EPYC).", "single points in r²SCAN and r²SCAN+rVV10 in VASP, with Bader charges by critic2, and r²SCAN's levels on the fine mesh, 8 runs (127 to 129 atoms): 2,926 to 6,758 s each on 32 vCPUs (AMD EPYC, Intel Xeon).", "a PBEsol single point in VASP, on the coarse mesh, 8 runs (127 to 129 atoms): 604 to 790 s each on 16 vCPUs (AMD EPYC, Intel Xeon).", "a RPBE single point in VASP, on the coarse mesh, 8 runs (127 to 129 atoms): 844 to 1,870 s each on 16 vCPUs (AMD EPYC, Intel Xeon).", "a search for forms and paths with the learned potential PET-MAD-S 1.6, which only proposes structures (129 atoms): 1,234 s on 8 vCPUs (AMD EPYC).", "a search for forms and paths with the learned potential PET-OMAD-S 1.0, which only proposes structures (129 atoms): 809 s on 8 vCPUs (AMD EPYC).", "the choice of the next runs, with any further paths from the learned potential PET-MAD-S 1.6, 4 runs: 2 to 3 s each on 4 vCPUs (AMD EPYC).", "a r²SCAN single point in VASP, to screen a proposed structure, 42 runs (127 to 129 atoms): 517 to 1,291 s each on 16 vCPUs (AMD EPYC, Intel Xeon).", "a r²SCAN relaxation in VASP, with the guest's force constants, 5 runs (128 to 129 atoms): 2,104 to 3,269 s each on 32 vCPUs (AMD EPYC, Intel Xeon).", "a r²SCAN search for a saddle in VASP, with the guest's force constants and a descent to its ends (129 atoms): 5,312 s on 32 vCPUs (AMD EPYC).", "PBEsol single points in VASP, with and without spin, 4 runs (128 to 129 atoms): 1,722 to 2,159 s each on 16 vCPUs (AMD EPYC, Intel Xeon).", "a search for single sites' forms with the learned potential PET-MAD-S 1.6, which only proposes structures, 2 runs (127 atoms): 407 to 452 s each on 4 vCPUs (Intel Xeon).", "a search for single sites' forms with the learned potential PET-OMat-S 1.0, which only proposes structures, 2 runs (127 atoms): 267 to 269 s each on 4 vCPUs (Intel Xeon).", "a r²SCAN relaxation in VASP, 2 runs (127 atoms): 881 to 1,497 s each on 32 vCPUs (AMD EPYC).", "a search for the guest's forms at a vacancy with the learned potential PET-MAD-S 1.6, which only proposes structures, 4 runs (128 atoms): 133 to 409 s each on 8 vCPUs (AMD EPYC, Intel Xeon).", "a search for the guest's forms at a vacancy with the learned potential PET-OMAD-S 1.0, which only proposes structures, 2 runs (128 atoms): 150 to 203 s each on 8 vCPUs (AMD EPYC, Intel Xeon)."]}